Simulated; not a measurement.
{"formula": "Mg6Sb5", "space_group": "R-3c", "property": "Bader charges", "method": {"name": "r²SCAN+rVV10, with Bader's analysis of the density", "program": "our DFT code", "known_error": "In our tests on over 100 crystals, our DFT code's and VASP's mean charges of an element differed by 0.01 e in the median, and by about 0.3 e at most, in perchlorates, where our DFT code's match a calculation with all the electrons."}, "notes": ["Sites are numbered by element in the order of the structure's list, and are given only where an element's atoms differ by 0.05 e or more.", "A Bader charge is not an oxidation state: in a salt it's usually smaller, and in an alloy it also counts how the atoms share the space.", "Our own script averages the atoms' charges, and gives any maximum of the density on a bond between two like atoms of a non-metal or metalloid to those atoms.", "Electrons between the atoms, as in an electride, count as an atom's unless the density has a maximum there.", "The values leave out spin–orbit coupling."], "values": {"mean_charges_e": {"Mg": 1.53, "Sb": -1.84}, "charges_of_unlike_sites_e": {"Sb1": -1.24, "Sb2": -2.24}, "mean_basin_volumes_Å3": {"Mg": 8.1, "Sb": 52.2}}, "structure": {"cell": {"a": 12.791, "c": 13.099}, "sites": [["Mg", "36f", 0.0747, 0.2424, 0.4125], ["Sb", "12c", 0, 0, 0.142], ["Sb", "18e", 0.3424, 0, 0.25]], "relaxed_in": "r²SCAN+rVV10", "starting_structure": "a guess, made by putting other elements into another crystal's structure, and relaxing or resizing it with learned potentials"}, "ground_state": {"method": "r²SCAN+rVV10", "program": "our DFT code", "energy_above_hull_meV_per_atom": 103, "magnetic_order": "none"}, "notes_on_the_results": {"notes": ["The remaining notes are on the crystal's structure and ground state.", "The ground state's Fermi level lies about 0.2 eV below a gap of about 0.8 eV, with 2 holes between them for every 22 atoms."]}, "run_times": {"this_property": ["Our DFT code, r²SCAN+rVV10 single point with Bader charges (22 atoms, 160 k-points): 27 s on 16 vCPUs (AMD EPYC)."]}}